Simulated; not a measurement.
{"property": "ideal shear strength", "host": "BaTiO3", "host_structure": "tetragonal perovskite", "load": "shear on (0 1 1) along [1 0 0]", "series": ["Ideal strengths of tetragonal perovskite BaTiO3", "The ideal strength of tetragonal perovskite crystals in shear on (0 1 1) along [1 0 0]"], "definition": "The crystal's (0 1 1) planes, whose normal is z, are sheared evenly towards [1 0 0], which is x, with its atoms and the other five stresses relaxed. The ideal strength is the first peak of the true stress against the engineering strain, along a path that keeps the cell's periodicity and the symmetry that the load leaves. It is an upper bound for a crystal with no defects, and real ones usually fail far below it.", "method": "r²SCAN, PBEsol and RPBE each relaxed the crystal and followed its own path, in VASP 6.6.1 (a patched build), in a cell of 5 atoms with 256 k-points and Gaussian smearing of 0.07 eV. All values are from plane waves to 600 eV and the PAW datasets Ba_sv_GW, Ti_sv_GW and O_GW_new. Stresses were corrected for the basis's Pulay stress. An optimiser of ours relaxed whatever the load's symmetry leaves free, until what was left should change the stress by about 1% or 0.02 GPa, though a point, even the peak, can be some 6% high where the crystal is about to give way. The highest point was then nudged, within that symmetry, and relaxed again more tightly. A fall of under 2% or 0.03 GPa isn't counted as a peak. The peak is the highest calculated point, so its strain can be off by half a step, and its stress can be about 2% low. HSE06 is a single point at r²SCAN's peak, on 54 k-points. Its stress is the slope of its energy along that path, with r²SCAN's change to the finer mesh added, so it only estimates its own peak. The runs had no spin. Gaps are those on the k-mesh. There is no spin–orbit coupling, zero-point motion or temperature.", "known_errors": "On the cases calculated so far, the main method missed its check against published measurements, most of them taken from abstracts or at second hand: a crystal's lowest limit in shear differed from the stress at an indenter's first pop-in by 38% (1.9 GPa) at the median of 22 crystals, and was the higher in 12, and the order was right in 83% of the pairs whose measurements differ by over 30%. In a sample of cases, a finer k-mesh with less smearing moved most peaks by under 1%, but several metals' by up to 7%. Where a curve pauses, the mesh can also decide whether that pause counts as the first peak, and so change the value severalfold. Single points in a second code, our DFT code, on the same structures gave most peak stresses within 2%, and all over 1 GPa within 6%. Where PBEsol's peak was estimated in the same way as HSE06's, as a test, it missed that functional's own by 1% at the median, but by over 10% in a few cases.", "doubts": ["Some of these results are doubtful; see the notes after them."], "peak_stress_GPa": {"r2SCAN": 12.8, "PBEsol": 13.2, "RPBE": 6.49, "HSE06": 11.8}, "agreement": "The methods span 6.71 GPa, or 61% of their mean size.", "strain_at_the_peak_percent": {"r2SCAN": 15.8, "PBEsol": 17.5, "RPBE": 11.4}, "how_the_path_ends": {"r2SCAN and PBEsol": "The stress passes through a smooth peak.", "RPBE": "The stress falls steeply or the crystal gives way between the peak and a strain of 11.8%."}, "earlier_instability": "Whether a distortion that the path forbids sets in earlier wasn't tested.", "unstrained_crystal": {"space_group": "P4mm (99)", "conventional_cell_to_which_the_indices_refer": {"r2SCAN": {"a_ang": 3.971, "c_ang": 4.118}, "PBEsol": {"a_ang": 3.956, "c_ang": 4.046}, "RPBE": {"a_ang": 3.987, "c_ang": 4.439}}, "structure_r2SCAN": {"cell_ang": [[3.971, 0.0, 0.0], [0.0, 2.757, 2.859], [0.0, -2.964, 2.859]], "atoms_ang": ["Ba 0.000 -0.001 0.001", "Ti 1.986 -0.050 2.807", "O 1.986 1.259 1.545", "O 1.986 -1.550 1.494", "O 0.000 -0.171 2.924"]}}, "path_r2SCAN": {"columns": ["strain_percent", "stress_GPa", "energy_meV_per_atom", "volume_change_percent", "strain_along_z_percent", "the_Ti–O_bond_that_stretches_most_ang", "gap_eV"], "rows": ["0.0 | 0.0 | 0.0 | 0.0 | 0.0 | 1.993 | 2.22", "1.4 | 0.97 | -1.7 | 0.4 | -0.4 | 2.155 | 2.86", "1.92 | 1.56 | -1.1 | 0.5 | -0.3 | 2.168 | 2.88", "2.4 | 2.15 | -0.3 | 0.5 | -0.3 | 2.171 | 2.88", "3.5 | 3.3 | 2.0 | 0.7 | -0.2 | 2.176 | 2.9", "7.0 | 6.93 | 16.8 | 1.4 | 0.2 | 2.199 | 2.96", "10.5 | 10.1 | 41.7 | 2.5 | 1.3 | 2.251 | 3.1", "14.0 | 12.4 | 75.9 | 4.2 | 3.5 | 2.358 | 3.22", "15.8 | 12.8 | 95.8 | 5.7 | 5.3 | 2.432 | 3.32", "17.5 | 12.7 | 116.2 | 7.5 | 7.3 | 2.526 | 3.39", "21.0 | 11.4 | 156.0 | 11.8 | 11.8 | 2.736 | 3.54"]}, "path_PBEsol_strain_percent_and_stress_GPa": "0.0 0.0; 1.4 1.26; 1.92 1.75; 2.4 2.33; 3.5 3.48; 7.0 7.04; 10.5 10.1; 14.0 12.4; 15.8 13.0; 17.5 13.2; 19.2 12.8; 21.0 12.2", "path_RPBE_strain_percent_and_stress_GPa": "0.0 0.0; 1.4 0.24; 1.92 0.61; 2.4 0.98; 3.5 1.84; 4.4 2.44; 5.2 3.11; 7.0 4.36; 8.8 5.53; 9.2 5.79; 9.6 6.06; 10.1 6.22; 10.5 6.37; 11.4 6.49; 11.8 5.8", "at_the_highest_stress_r2SCAN": {"space_group": "P1 (1)", "stresses_xx_yy_zz_yz_xz_xy_GPa_tension_positive": [-0.02, 0.0, 0.0, 0.01, 12.8, 0.0], "bonds_in_the_cell_with_their_lengths_unstrained_and_here_ang": ["1 Ti–O: 1.99 to 2.43", "1 Ba–O: 2.81 to 3.26", "1 Ti–O: 1.99 to 2.13", "1 Ba–O: 2.79 to 2.93", "1 Ba–O: 2.79 to 2.81", "1 Ba–O: 2.81 to 2.81", "1 Ti–O: 1.82 to 1.81", "3 more sets", "1 Ba–O: 2.81 to 2.73", "1 Ti–O: 1.99 to 1.85", "1 Ti–O: 1.99 to 1.81"], "new_neighbours_ang": ["1 Ba–O: 2.75"], "structure": {"cell_ang": [[3.917, 0.0, 0.0], [0.451, 2.915, 3.01], [0.45, -2.909, 3.01]], "atoms_ang": ["Ba -0.079 -0.040 -0.110", "Ti 2.309 -0.038 2.832", "O 2.269 1.350 1.668", "O 2.268 -1.425 1.669", "O 0.490 -0.036 3.176"]}}, "gaps_there_on_HSE06's_mesh_eV": {"HSE06": 4.48, "r2SCAN": 3.35}, "notes_on_the_results": {"doubts": ["In r²SCAN this structure is unstable, or nearly so, even with no load: its lowest phonon is 3.83i THz at Γ, and its stiffness's least eigenvalue 73 GPa. So the values are those of a crystal that may distort only as far as its cell and symmetry allow.", "In PBEsol the structure changes abruptly, or the stress dips, just past 1.4% strain and 1.26 GPa, so its highest stress may be another form's.", "In RPBE the structure changes abruptly, or the stress dips, just past 1.4% strain and 0.24 GPa, so its highest stress may be another form's."]}, "run_times": ["r²SCAN relaxation of the crystal, in VASP (5 atoms): 278 s on 16 vCPUs (AMD EPYC).", "r²SCAN relaxations along the path, in VASP, 3 runs (5 atoms): 214 to 1,425 s each on 16 vCPUs (AMD EPYC, Intel Xeon).", "HSE06 single point at the peak, in VASP (5 atoms): 739 s on 32 vCPUs (Intel Xeon).", "r²SCAN single point at the peak, in VASP (5 atoms): 31 s on 16 vCPUs (Intel Xeon).", "r²SCAN phonons and stiffness of the unstrained crystal, in VASP (20 atoms): 760 s on 32 vCPUs (Intel Xeon).", "PBEsol relaxation of the crystal, in VASP (5 atoms): 70 s on 16 vCPUs (AMD EPYC).", "PBEsol relaxations along the path, in VASP (5 atoms): 1,150 s on 16 vCPUs (Intel Xeon).", "RPBE relaxation of the crystal, in VASP (5 atoms): 125 s on 16 vCPUs (Intel Xeon).", "RPBE relaxations along the path, in VASP, 3 runs (5 atoms): 889 to 1,544 s each on 16 vCPUs (AMD EPYC, Intel Xeon)."]}